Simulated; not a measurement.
{"material": "P6/mmm BaAg₅(10-10) on I-42d CuBSe₂(110)", "family": "metals on semiconductors and insulators", "design": {"substrate": "CuBSe2", "film": "BaAg5", "fit": 1}, "method": "One abrupt interface between two stoichiometric slabs in vacuum, at 0 K, with the film strained to the substrate. Indices are on the axes of each space group's standard setting. Each crystal was relaxed beforehand in r²SCAN+rVV10 in VASP. The learned potential PET-MAD ranked its faces and endings, and with D3 chose the arrangement, and but for magnetic metals and some other magnets set the film's thinning and inner displacements and each slab's far face, which DFT holds as they are. r²SCAN+rVV10 in our DFT code (PAW, 480 eV, dipole correction) relaxed up to 6 Å on each side of the interface, and the same atoms of each slab alone, for up to three pairs of endings. The values are those of the pair with the highest work of separation less the cost of its two cuts, which is the potential's less what the bare slabs gain in DFT. Band edges are those of the unstrained bulk crystals in HSE06, plus any spin–orbit shift from r²SCAN in VASP, lined up by the atoms' potentials in each slab's middle, and followed to the interface along any field there.", "check_against_measurements": {"summary": "The barriers were compared with published measurements on 249 pairs, whatever face was measured and with a pair's two barriers related by its measured gap, and were 0.45 eV off for electrons and 0.53 for holes (root mean square), with the largest misses on wide gaps. Their differences between two substrates under one metal beat predicting none, though for electrons only narrowly without the gaps of over 5 eV, but those between two metals on one substrate didn't: they were 0.44 eV off against 0.38, though 70% of those measured at 0.2 eV or more had the right sign. The works were compared with those of 62 pairs, mostly from liquid drops on ceramics or glass and then raised by 28% (the median by which the solid metals' calculated surface energies exceed their liquids' measured surface tensions), and were 0.76 J/m² too high on average, most of all on nitrides, SiC and diamond, and their differences were worse than predicting none (1.04 against 0.54 J/m²). The dipole is unchecked. Where two metals' barriers were calculated to differ by 0.65 eV or more, the measured difference was typically a third of that, so a ranking of metals is the calculation's, and may not hold in real contacts. The 25 electron barriers that were calculated at 0.6 eV or less, with 1.5 eV or more for holes, were 0.5 eV too low on average. About a fifth of the library was added after this comparison: most of its magnets, ordered alloys and semimetals, every crystal of over 24 atoms, and those with Pr, Nd or a noble gas. Eleven electron barriers with those metals, seven of them Cr's, were then 0.77 eV off, or 0.43 without Cr on BN, which was 2.2 eV too low. Three more were stopped unfinished.", "properties": {"electron barrier": {"bar": "missed, with an error in a change of substrate of 0.63 eV, against a bar of 0.40 and 1.31 for predicting no change", "least_change_taken_as_resolved": "0.65 eV"}, "hole barrier": {"bar": "missed, with an error in a change of substrate of 0.80 eV, against a bar of 0.40 and 1.71 for predicting no change", "least_change_taken_as_resolved": "0.8 eV"}}, "failed": {"a barrier's change between two metals on one substrate": "an error of 0.44 eV, against a bar of 0.40 and 0.38 for predicting no change", "work of separation": "an error in a change of 1.04 J/m², against a bar of 0.45 and 0.54 for predicting no change"}}, "known_limit": "Against measurements of liquid metals on crystals with a gap, this method's works of separation did worse than predicting no change. They are those of ideal, clean faces, and can be many times the measured ones, above all on diamond, SiC and nitrides. Our DFT code often warns that a k-mesh, which is shifted off Γ, lacks the crystal's symmetry. For 107 bulk crystals with that warning, the HSE06 gaps were within 0.1 eV of VASP's. Its effect on the slabs is untested.", "warnings": ["Nothing tests how far the two crystals would react in time, or whether this interface could be grown. Other faces, endings or oxygen contents can give very different values."], "caution": "Some of these results are doubtful; see the notes after them.", "substrate": {"formula": "CuBSe2", "space_group": "I-42d", "lattice_lengths_A": [5.273, 5.273, 9.643], "face": "(110)", "cells_in_the_ending": 1, "outer_planes_before_relaxing": "CuBSe, Se at 0.3 Å, CuBSe at 2.0 Å, Se at 2.2 Å", "on_the_relaxed_bare_face": "each element's outermost atom lies at a depth of 0.0 Å for Se, 0.9 Å for Cu and 1.1 Å for B", "hse06_gap_eV": 2.34, "r2scan_rvv10_gap_without_spin_orbit_coupling_eV": 1.66, "spin_orbit_coupling_included": true, "bare_ionisation_energy_eV": 5.45, "bare_electron_affinity_eV": 3.1}, "film": {"formula": "BaAg5", "space_group": "P6/mmm", "lattice_lengths_A": [5.825, 5.825, 4.541], "face": "(10-10)", "cells_in_the_ending": 1, "outer_planes_before_relaxing": "BaAg, Ag at 1.7 Å, Ag₂ at 2.5 Å", "on_the_relaxed_bare_face": "each element's outermost atom lies at a depth of 0.0 Å for Ba and 0.2 Å for Ag", "note": "The lattice lengths are the unstrained crystal's, and the bare levels the strained film's.", "bare_work_function_eV": 2.79}, "fit": "4 cells of BaAg₅(10-10) on 3 of CuBSe₂(110), with [1-21-3] along [1-10], in 107.9 Å² and 192 atoms; the film is strained by +1.3% and +0.7% in the plane and −0.9% along its normal", "values": {"electron_barrier_eV": 1.25, "hole_barrier_eV": 1.1, "work_of_separation_J_per_m2": 1.05, "shortest_distance_across_A": 2.27, "interface_dipole_eV": -1.56}, "standard_errors": {}, "definitions": {"electron_barrier_eV": "The substrate's conduction edge less the Fermi level.", "hole_barrier_eV": "The Fermi level less the substrate's valence edge.", "work_of_separation_J_per_m2": "The energy to part the interface into two relaxed slabs, with the film still strained.", "shortest_distance_across_A": "The shortest distance between an atom of the substrate and one of the film.", "interface_dipole_eV": "How far joining raises the film's levels against the substrate's, from where a common vacuum level puts them."}, "search": ["the learned potential PET-MAD, with D3's dispersion, relaxed 32 placings of 2 pairs of endings, and has a work of separation of 1.09 J/m² for this one", "CuBSe₂ ends, before relaxing and in one cell of its face, in CuBSe, Se at 0.3 Å, CuBSe at 2.0 Å, Se at 2.2 Å", "BaAg₅ ends, before relaxing and in one cell of its face, in BaAg, Ag at 1.7 Å, Ag₂ at 2.5 Å"], "other_endings": ["in the same DFT with BaAg₅ ending in Ag, Ag₂ at 0.8 Å, Ag at 1.7 Å, which ranks 0.46 J/m² behind: electron barrier 1.12 eV, hole barrier 1.23 eV, dipole −0.02 eV and work of separation 0.60 J/m², with a bare work function of 4.20 eV for BaAg₅ and Ag–Cu nearest across (its joined cell's furthest atom, of B, moved 0.89 Å)"], "bonding": "shortest distance across 2.27 Å (Ag–B, the film's atom first); contacts within 1.17 times their covalent radii and 0.7 Å of both atoms' shortest: Ag–B 1.9 per nm² at 2.27–2.31 Å, Ag–Se 5.6 per nm² at 2.57–2.97 Å, Ba–Se 8.3 per nm² at 3.04–3.55 Å, Ba–Cu 3.7 per nm² at 3.12–3.57 Å, Ba–B 0.9 per nm² at 3.44 Å", "structure": {"cell_A": [[4.562, 5.899, 0.0], [-13.723, 5.899, 0.0], [0.0, 0.0, 46.08]], "symbols": "Se Cu B Se Se Cu B Se Se Cu B Se Se Cu B Se Se Cu B Se Se Cu B Se Se Cu B Se Se Cu B Se Se Cu B Se Se Cu B Se Se Cu B Se Se Cu B Se Se Cu B Se Se Cu B Se Se Cu B Se Se Cu B Se Se Cu B Se Se Cu B Se Se Cu B Se Se Cu B Se Se Cu B Se Se Cu B Se Se Cu B Se Se Cu B Se Se Cu B Se Se Cu B Se Se Cu B Se Se Cu B Se Se Cu B Se Se Cu B Se Ag Ag Ag Ag Ba Ag Ag Ag Ag Ag Ba Ag Ag Ag Ag Ag Ba Ag Ag Ag Ag Ag Ba Ag Ag Ag Ag Ag Ba Ag Ag Ag Ag Ag Ba Ag Ag Ag Ag Ag Ba Ag Ag Ag Ag Ag Ba Ag Ag Ag Ag Ag Ba Ag Ag Ag Ag Ag Ba Ag Ag Ag Ag Ag Ba Ag Ag Ag Ag Ag Ba Ag", "substrate_atoms": 120, "positions_from_the_learned_potential_A": [[-2.4, 6.85, 6.66], [-4.2, 5.71, 7.59], [-2.07, 8.46, 7.66], [-6.31, 9.29, 7.32], [-7.85, 3.62, 8.86], [-1.66, 6.12, 8.83], [-5.27, 8.84, 9.04], [-5.45, 6.77, 9.24], [-6.16, 9.72, 10.74], [-6.83, 2.96, 10.92], [-4.59, 5.89, 10.92], [-2.6, 6.51, 11.05], [-5.64, 6.5, 12.6], [-5.35, 8.85, 12.77], [-1.53, 5.9, 12.77], [-7.71, 3.82, 12.94], [-2.38, 6.77, 14.46], [-4.58, 5.9, 14.63], [-6.86, 2.95, 14.63], [-6.41, 9.45, 14.8], [-7.92, 3.55, 16.32], [-1.53, 5.9, 16.5], [-5.35, 8.85, 16.5], [-5.43, 6.77, 16.67], [-6.2, 9.72, 18.19], [-6.86, 2.95, 18.36], [-4.58, 5.9, 18.36], [-2.59, 6.5, 18.53], [-5.61, 6.47, 20.09], [-5.26, 8.83, 20.19], [-1.55, 5.97, 20.24], [-7.62, 3.82, 20.48], [-2.37, 6.91, 21.99], [-4.69, 6.31, 22.47], [-6.57, 3.13, 22.24], [-6.46, 9.26, 22.22], [-7.53, 3.79, 23.94], [-6.91, 6.0, 23.28], [-5.84, 7.7, 23.46], [-5.78, 8.42, 25.32], [-8.49, 6.85, 6.66], [-10.3, 5.71, 7.59], [-8.16, 8.46, 7.66], [1.32, 3.39, 7.32], [-9.39, 9.52, 8.86], [-7.76, 6.12, 8.83], [-11.36, 8.84, 9.04], [-11.54, 6.77, 9.24], [1.47, 3.82, 10.74], [-8.36, 8.86, 10.92], [-10.68, 5.89, 10.92], [-8.69, 6.51, 11.05], [-11.73, 6.5, 12.6], [2.28, 2.95, 12.77], [-7.63, 5.9, 12.77], [-9.24, 9.72, 12.94], [-8.48, 6.77, 14.46], [-10.68, 5.9, 14.63], [-8.39, 8.85, 14.63], [1.22, 3.55, 14.8], [-9.45, 9.45, 16.32], [-7.63, 5.9, 16.5], [2.28, 2.95, 16.5], [-11.52, 6.77, 16.67], [1.43, 3.82, 18.19], [-8.39, 8.85, 18.36], [-10.68, 5.9, 18.36], [-8.69, 6.5, 18.53], [-11.74, 6.43, 20.09], [-11.46, 8.76, 20.18], [-7.63, 5.87, 20.2], [-9.3, 9.7, 20.36], [-8.62, 6.71, 21.86], [-10.83, 5.76, 22.29], [-8.44, 8.78, 22.0], [1.33, 3.55, 22.26], [-9.44, 9.21, 23.88], [-8.73, 11.37, 23.22], [2.19, 2.93, 24.04], [-11.73, 6.78, 24.32], [-0.87, 0.95, 6.66], [1.89, 5.71, 7.59], [-0.53, 2.56, 7.66], [-4.77, 3.39, 7.32], [-1.76, 3.62, 8.86], [-0.13, 0.22, 8.83], [-3.74, 2.94, 9.04], [0.65, 6.77, 9.24], [-4.63, 3.82, 10.74], [-0.73, 2.96, 10.92], [1.51, 5.89, 10.92], [-1.06, 0.61, 11.05], [0.46, 6.5, 12.6], [-3.81, 2.95, 12.77], [-0.0, 0.0, 12.77], [-1.61, 3.82, 12.94], [-0.85, 0.87, 14.46], [1.51, 5.9, 14.63], [-0.77, 2.95, 14.63], [-4.87, 3.55, 14.8], [-1.83, 3.55, 16.32], [-0.0, 0.0, 16.5], [-3.81, 2.95, 16.5], [0.67, 6.77, 16.67], [-4.66, 3.82, 18.19], [-0.77, 2.95, 18.36], [1.51, 5.9, 18.36], [-1.06, 0.6, 18.53], [0.44, 6.58, 20.05], [-3.74, 3.02, 20.25], [-9.18, 11.77, 20.18], [-1.55, 3.88, 20.4], [-0.88, 0.87, 21.82], [1.45, 5.89, 22.06], [-0.63, 2.97, 22.05], [-4.57, 3.74, 22.39], [-1.5, 3.45, 23.85], [-0.88, 5.71, 23.29], [-3.53, 2.97, 24.07], [0.98, 6.81, 24.22], [-0.98, 5.74, 39.42], [-3.27, 7.17, 38.68], [-7.84, 4.31, 38.68], [-5.55, 2.79, 38.1], [-0.99, 5.74, 36.26], [-3.27, 8.69, 36.27], [-5.55, 2.79, 34.62], [-7.83, 4.26, 33.79], [-3.27, 7.21, 33.79], [-5.55, 5.74, 32.95], [-5.55, 2.79, 31.28], [-3.26, 5.74, 31.28], [-0.97, 5.75, 29.67], [-3.28, 7.13, 28.81], [-7.84, 4.27, 28.81], [-5.57, 2.76, 28.13], [-1.01, 5.6, 26.38], [-3.16, 8.52, 26.43], [-5.56, 5.74, 39.42], [-7.84, 7.17, 38.68], [-7.85, 10.21, 38.68], [-5.56, 8.69, 38.1], [-5.56, 5.74, 36.26], [-7.84, 8.69, 36.27], [-5.55, 8.69, 34.62], [-7.84, 10.16, 33.79], [-7.84, 7.21, 33.79], [-10.12, 5.74, 32.95], [-5.55, 8.69, 31.28], [-7.84, 5.74, 31.28], [-5.57, 5.74, 29.5], [-7.87, 7.21, 28.8], [-7.84, 10.22, 28.8], [-5.57, 8.65, 28.15], [-5.3, 5.39, 25.85], [-8.07, 8.82, 26.41], [-10.13, 5.74, 39.42], [-12.41, 7.17, 38.68], [1.3, 4.31, 38.68], [-10.13, 8.69, 38.1], [-10.13, 5.74, 36.26], [1.31, 2.79, 36.27], [-10.13, 8.69, 34.62], [1.31, 4.26, 33.79], [-12.41, 7.21, 33.79], [3.59, 5.74, 32.95], [-10.13, 8.69, 31.28], [-12.41, 5.74, 31.28], [-10.13, 5.74, 29.52], [-12.39, 7.22, 28.73], [1.29, 4.29, 28.78], [-10.17, 8.73, 28.08], [-9.48, 5.62, 25.97], [1.48, 3.17, 26.2], [3.59, 5.74, 39.42], [1.3, 7.17, 38.68], [-3.27, 4.31, 38.68], [-0.98, 2.79, 38.1], [3.59, 5.74, 36.26], [-3.26, 2.79, 36.27], [-0.97, 2.79, 34.62], [-3.26, 4.26, 33.79], [1.3, 7.21, 33.79], [-0.98, 5.74, 32.95], [-0.97, 2.79, 31.28], [1.31, 5.74, 31.28], [3.59, 5.76, 29.52], [1.31, 7.2, 28.78], [-3.26, 4.23, 28.85], [-0.95, 2.73, 28.04], [3.6, 5.97, 25.93], [-3.39, 2.88, 26.37]], "relaxed_positions_A": [[-2.4, 6.85, 6.66], [-4.2, 5.71, 7.59], [-2.07, 8.46, 7.66], [-6.31, 9.29, 7.32], [-7.85, 3.62, 8.86], [-1.66, 6.12, 8.83], [-5.27, 8.84, 9.04], [-5.45, 6.77, 9.24], [-6.16, 9.72, 10.74], [-6.83, 2.96, 10.92], [-4.59, 5.89, 10.92], [-2.6, 6.51, 11.05], [-5.64, 6.5, 12.6], [-5.35, 8.85, 12.77], [-1.53, 5.9, 12.77], [-7.71, 3.82, 12.94], [-2.38, 6.77, 14.46], [-4.58, 5.9, 14.63], [-6.86, 2.95, 14.63], [-6.41, 9.45, 14.8], [-7.92, 3.55, 16.32], [-1.53, 5.9, 16.5], [-5.35, 8.85, 16.5], [-5.43, 6.77, 16.67], [-6.2, 9.72, 18.19], [-6.86, 2.95, 18.36], [-4.58, 5.9, 18.36], [-2.59, 6.5, 18.53], [-5.61, 6.47, 20.08], [-5.27, 8.83, 20.17], [-1.55, 5.95, 20.25], [-7.62, 3.83, 20.48], [-2.37, 6.92, 21.99], [-4.67, 6.28, 22.49], [-6.59, 3.16, 22.24], [-6.45, 9.28, 22.18], [-7.57, 3.8, 23.92], [-6.89, 6.02, 23.29], [-5.8, 7.71, 23.42], [-5.78, 8.38, 25.28], [-8.49, 6.85, 6.66], [-10.3, 5.71, 7.59], [-8.16, 8.46, 7.66], [1.32, 3.39, 7.32], [-9.39, 9.52, 8.86], [-7.76, 6.12, 8.83], [-11.36, 8.84, 9.04], [-11.54, 6.77, 9.24], [1.47, 3.82, 10.74], [-8.36, 8.86, 10.92], [-10.68, 5.89, 10.92], [-8.69, 6.51, 11.05], [-11.73, 6.5, 12.6], [2.28, 2.95, 12.77], [-7.63, 5.9, 12.77], [-9.24, 9.72, 12.94], [-8.48, 6.77, 14.46], [-10.68, 5.9, 14.63], [-8.39, 8.85, 14.63], [1.22, 3.55, 14.8], [-9.45, 9.45, 16.32], [-7.63, 5.9, 16.5], [2.28, 2.95, 16.5], [-11.52, 6.77, 16.67], [1.43, 3.82, 18.19], [-8.39, 8.85, 18.36], [-10.68, 5.9, 18.36], [-8.69, 6.5, 18.53], [-11.73, 6.43, 20.09], [-11.47, 8.77, 20.2], [-7.63, 5.87, 20.21], [-9.31, 9.7, 20.36], [-8.61, 6.73, 21.86], [-10.82, 5.78, 22.29], [-8.43, 8.81, 22.0], [1.33, 3.55, 22.27], [-9.43, 9.24, 23.87], [-8.69, 11.41, 23.24], [2.18, 2.96, 24.09], [-11.68, 6.8, 24.32], [-0.87, 0.95, 6.66], [1.89, 5.71, 7.59], [-0.53, 2.56, 7.66], [-4.77, 3.39, 7.32], [-1.76, 3.62, 8.86], [-0.13, 0.22, 8.83], [-3.74, 2.94, 9.04], [0.65, 6.77, 9.24], [-4.63, 3.82, 10.74], [-0.73, 2.96, 10.92], [1.51, 5.89, 10.92], [-1.06, 0.61, 11.05], [0.46, 6.5, 12.6], [-3.81, 2.95, 12.77], [0.0, 0.0, 12.77], [-1.61, 3.82, 12.94], [-0.85, 0.87, 14.46], [1.51, 5.9, 14.63], [-0.77, 2.95, 14.63], [-4.87, 3.55, 14.8], [-1.83, 3.55, 16.32], [0.0, 0.0, 16.5], [-3.81, 2.95, 16.5], [0.67, 6.77, 16.67], [-4.66, 3.82, 18.19], [-0.77, 2.95, 18.36], [1.51, 5.9, 18.36], [-1.06, 0.6, 18.53], [0.44, 6.56, 20.06], [-3.76, 3.0, 20.26], [-9.18, 11.77, 20.19], [-1.56, 3.87, 20.4], [-0.87, 0.88, 21.83], [1.46, 5.9, 22.08], [-0.63, 2.98, 22.06], [-4.6, 3.74, 22.39], [-1.53, 3.48, 23.84], [-0.87, 5.74, 23.29], [-3.54, 3.0, 24.11], [0.98, 6.83, 24.22], [-0.98, 5.75, 39.43], [-3.26, 7.18, 38.69], [-7.83, 4.32, 38.69], [-5.54, 2.8, 38.11], [-0.98, 5.75, 36.27], [-3.27, 8.7, 36.29], [-5.54, 2.8, 34.63], [-7.83, 4.27, 33.8], [-3.26, 7.22, 33.8], [-5.54, 5.75, 32.96], [-5.54, 2.8, 31.3], [-3.26, 5.75, 31.3], [-0.97, 5.75, 29.69], [-3.26, 7.13, 28.81], [-7.83, 4.28, 28.81], [-5.55, 2.78, 28.12], [-0.99, 5.62, 26.4], [-3.15, 8.53, 26.45], [-5.55, 5.75, 39.43], [-7.84, 7.18, 38.69], [-7.84, 10.22, 38.69], [-5.55, 8.7, 38.11], [-5.55, 5.75, 36.27], [-7.84, 8.7, 36.29], [-5.55, 8.7, 34.63], [-7.84, 10.17, 33.8], [-7.83, 7.22, 33.8], [-10.12, 5.75, 32.96], [-5.55, 8.7, 31.3], [-7.83, 5.75, 31.3], [-5.57, 5.75, 29.49], [-7.87, 7.21, 28.8], [-7.85, 10.22, 28.79], [-5.56, 8.64, 28.14], [-5.27, 5.38, 25.89], [-8.05, 8.81, 26.43], [-10.12, 5.75, 39.43], [-12.41, 7.18, 38.69], [1.31, 4.32, 38.69], [-10.12, 8.7, 38.11], [-10.12, 5.75, 36.27], [1.32, 2.8, 36.29], [-10.12, 8.7, 34.63], [1.31, 4.27, 33.8], [-12.4, 7.22, 33.8], [3.6, 5.75, 32.96], [-10.12, 8.7, 31.3], [-12.4, 5.75, 31.3], [-10.13, 5.73, 29.52], [-12.39, 7.21, 28.75], [1.29, 4.29, 28.81], [-10.18, 8.7, 28.06], [-9.47, 5.6, 26.02], [1.45, 3.18, 26.22], [3.59, 5.75, 39.43], [1.31, 7.18, 38.69], [-3.26, 4.32, 38.69], [-0.97, 2.8, 38.11], [3.59, 5.75, 36.27], [-3.26, 2.8, 36.29], [-0.97, 2.8, 34.63], [-3.26, 4.27, 33.8], [1.31, 7.22, 33.8], [-0.97, 5.75, 32.96], [-0.97, 2.8, 31.3], [1.31, 5.75, 31.3], [3.6, 5.76, 29.55], [1.31, 7.2, 28.79], [-3.23, 4.24, 28.88], [-0.94, 2.72, 28.02], [3.61, 5.91, 26.01], [-3.33, 2.91, 26.42]], "largest_force_eV_per_A": 0.029}, "notes_on_the_results": {"warnings": ["The joined cell has rearranged, moving an atom of Se in CuBSe₂ by 2.0 Å, and another search could end elsewhere.", "The crystals have begun to react or mix, and the values include that. These atoms have lost at least half of their shortest bonds to their own crystal, and are bonded to the other: 1 Se of CuBSe₂ (from Cu to Ag)."]}, "run_times": ["structure search with the learned potential PET-MAD and D3 (192 atoms): 481 s on 16 vCPUs (AMD EPYC).", "r²SCAN+rVV10 potentials and edges of a bulk crystal in our DFT code (8 atoms): 9 s on 16 vCPUs (AMD EPYC).", "HSE06 band edges of a bulk crystal in our DFT code (8 atoms): 15 s on 16 vCPUs (AMD EPYC).", "r²SCAN+rVV10 relaxation of a slab in our DFT code, 5 runs (72 to 192 atoms): 88 to 1,189 s each on 16 vCPUs (AMD EPYC, Intel Xeon).", "r²SCAN+rVV10 single point of a slab in our DFT code, 2 runs (192 atoms): 371 to 379 s each on 60 vCPUs (AMD EPYC, Intel Xeon).", "r²SCAN+rVV10 single point of a slab in our DFT code, 3 runs (72 to 120 atoms): 169 to 314 s each on 16 vCPUs (Intel Xeon)."]}